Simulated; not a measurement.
{"material": "I4/mcm Ta₅Ge₃(110) on F-43m AlSb(110)", "family": "metals on semiconductors and insulators", "design": {"substrate": "AlSb", "film": "Ta5Ge3", "fit": 1}, "method": "One abrupt interface between two stoichiometric slabs in vacuum, at 0 K, with the film strained to the substrate. Indices are on the axes of each space group's standard setting. Each crystal was relaxed beforehand in r²SCAN+rVV10 in VASP. The learned potential PET-MAD ranked its faces and endings, and with D3 chose the arrangement, and but for magnetic metals and some other magnets set the film's thinning and inner displacements and each slab's far face, which DFT holds as they are. r²SCAN+rVV10 in our DFT code (PAW, 480 eV, dipole correction) relaxed up to 6 Å on each side of the interface, and the same atoms of each slab alone, for up to three pairs of endings. The values are those of the pair with the highest work of separation less the cost of its two cuts, which is the potential's less what the bare slabs gain in DFT. Band edges are those of the unstrained bulk crystals in HSE06, plus any spin–orbit shift from r²SCAN in VASP, lined up by the atoms' potentials in each slab's middle, and followed to the interface along any field there.", "check_against_measurements": {"summary": "The barriers were compared with published measurements on 249 pairs, whatever face was measured and with a pair's two barriers related by its measured gap, and were 0.45 eV off for electrons and 0.53 for holes (root mean square), with the largest misses on wide gaps. Their differences between two substrates under one metal beat predicting none, though for electrons only narrowly without the gaps of over 5 eV, but those between two metals on one substrate didn't: they were 0.44 eV off against 0.38, though 70% of those measured at 0.2 eV or more had the right sign. The works were compared with those of 62 pairs, mostly from liquid drops on ceramics or glass and then raised by 28% (the median by which the solid metals' calculated surface energies exceed their liquids' measured surface tensions), and were 0.76 J/m² too high on average, most of all on nitrides, SiC and diamond, and their differences were worse than predicting none (1.04 against 0.54 J/m²). The dipole is unchecked. Where two metals' barriers were calculated to differ by 0.65 eV or more, the measured difference was typically a third of that, so a ranking of metals is the calculation's, and may not hold in real contacts. The 25 electron barriers that were calculated at 0.6 eV or less, with 1.5 eV or more for holes, were 0.5 eV too low on average. About a fifth of the library was added after this comparison: most of its magnets, ordered alloys and semimetals, every crystal of over 24 atoms, and those with Pr, Nd or a noble gas. Eleven electron barriers with those metals, seven of them Cr's, were then 0.77 eV off, or 0.43 without Cr on BN, which was 2.2 eV too low. Three more were stopped unfinished.", "properties": {"electron barrier": {"bar": "missed, with an error in a change of substrate of 0.63 eV, against a bar of 0.40 and 1.31 for predicting no change", "least_change_taken_as_resolved": "0.65 eV"}, "hole barrier": {"bar": "missed, with an error in a change of substrate of 0.80 eV, against a bar of 0.40 and 1.71 for predicting no change", "least_change_taken_as_resolved": "0.8 eV"}}, "failed": {"a barrier's change between two metals on one substrate": "an error of 0.44 eV, against a bar of 0.40 and 0.38 for predicting no change", "work of separation": "an error in a change of 1.04 J/m², against a bar of 0.45 and 0.54 for predicting no change"}}, "known_limit": "Against measurements of liquid metals on crystals with a gap, this method's works of separation did worse than predicting no change. They are those of ideal, clean faces, and can be many times the measured ones, above all on diamond, SiC and nitrides. Our DFT code often warns that a k-mesh, which is shifted off Γ, lacks the crystal's symmetry. For 107 bulk crystals with that warning, the HSE06 gaps were within 0.1 eV of VASP's. Its effect on the slabs is untested.", "warnings": ["Nothing tests how far the two crystals would react in time, or whether this interface could be grown. Other faces, endings or oxygen contents can give very different values."], "caution": "Some of these results are doubtful; see the notes after them.", "substrate": {"formula": "AlSb", "space_group": "F-43m", "lattice_lengths_A": [6.165, 6.165, 6.165], "face": "(110)", "cells_in_the_ending": 1, "outer_planes_before_relaxing": "AlSb, AlSb at 2.2 Å", "on_the_relaxed_bare_face": "each element's outermost atom lies at a depth of 0.0 Å for Sb and 0.8 Å for Al", "hse06_gap_eV": 1.55, "r2scan_rvv10_gap_without_spin_orbit_coupling_eV": 1.45, "spin_orbit_coupling_included": true, "bare_ionisation_energy_eV": 5.07, "bare_electron_affinity_eV": 3.52}, "film": {"formula": "Ta5Ge3", "space_group": "I4/mcm", "lattice_lengths_A": [10.078, 10.078, 5.142], "face": "(110)", "cells_in_the_ending": 1, "outer_planes_before_relaxing": "Ta₂Ge, Ta₂ at 1.1 Å, Ta₂Ge₂ at 2.5 Å", "on_the_relaxed_bare_face": "each element's outermost atom lies at a depth of 0.0 Å for Ge and 0.2 Å for Ta", "note": "The lattice lengths are the unstrained crystal's, and the bare levels the strained film's.", "bare_work_function_eV": 4.08}, "fit": "3 cells of Ta₅Ge₃(110) on 4 of AlSb(110), with [1-11] along [1-1-2], in 107.5 Å² and 184 atoms; the film is strained by −0.1% and −2.1% in the plane and +0.8% along its normal", "values": {"electron_barrier_eV": 0.92, "hole_barrier_eV": 0.63, "work_of_separation_J_per_m2": 2.35, "shortest_distance_across_A": 2.48, "interface_dipole_eV": -0.36}, "standard_errors": {}, "definitions": {"electron_barrier_eV": "The substrate's conduction edge less the Fermi level.", "hole_barrier_eV": "The Fermi level less the substrate's valence edge.", "work_of_separation_J_per_m2": "The energy to part the interface into two relaxed slabs, with the film still strained.", "shortest_distance_across_A": "The shortest distance between an atom of the substrate and one of the film.", "interface_dipole_eV": "How far joining raises the film's levels against the substrate's, from where a common vacuum level puts them."}, "search": ["the learned potential PET-MAD, with D3's dispersion, relaxed 30 placings of 3 pairs of endings, and has a work of separation of 2.43 J/m² for this one", "AlSb ends, before relaxing and in one cell of its face, in AlSb, AlSb at 2.2 Å", "Ta₅Ge₃ ends, before relaxing and in one cell of its face, in Ta₂Ge, Ta₂ at 1.1 Å, Ta₂Ge₂ at 2.5 Å"], "other_endings": ["in the same DFT with Ta₅Ge₃ ending in Ge, Ta₂Ge at 1.1 Å, Ta₂ at 2.1 Å (the cut goes through a plane of Ge₂, and leaves it partly filled, with Ge), which ranks 0.63 J/m² behind: electron barrier 0.89 eV, hole barrier 0.67 eV, dipole +0.39 eV and work of separation 1.67 J/m², with a bare work function of 4.79 eV for Ta₅Ge₃ and Ge–Al nearest across (its joined cell's furthest atom, of Al, moved 2.28 Å; less sure, for a rearranged joined cell and the start of a reaction or of mixing)", "in the same DFT with Ta₅Ge₃ ending in Ge₂, Ta₂Ge at 1.1 Å, Ta₂ at 2.1 Å, which ranks 1.27 J/m² behind: electron barrier 0.87 eV, hole barrier 0.68 eV, dipole +0.49 eV and work of separation 1.08 J/m², with a bare work function of 4.88 eV for Ta₅Ge₃ and Ge–Al nearest across (its joined cell's furthest atom, of Al, moved 1.00 Å)"], "bonding": "shortest distance across 2.48 Å (Ge–Al, the film's atom first); contacts within 1.17 times their covalent radii and 0.7 Å of both atoms' shortest: Ge–Al 1.9 per nm² at 2.48–2.67 Å, Ta–Al 11.2 per nm² at 2.72–3.14 Å, Ta–Sb 11.2 per nm² at 2.78–3.11 Å, Ge–Sb 1.9 per nm² at 2.95–2.97 Å", "structure": {"cell_A": [[4.359, 6.165, 0.0], [-13.078, 6.165, 0.0], [0.0, 0.0, 50.4]], "symbols": "Al Sb Al Sb Al Sb Al Sb Al Sb Al Sb Al Sb Al Sb Al Sb Al Sb Al Sb Al Sb Al Sb Al Sb Al Sb Al Sb Al Sb Al Sb Al Sb Al Sb Al Sb Al Sb Al Sb Al Sb Al Sb Al Sb Al Sb Al Sb Al Sb Al Sb Al Sb Al Sb Al Sb Al Sb Al Sb Al Sb Al Sb Al Sb Al Sb Al Sb Al Sb Al Sb Al Sb Al Sb Ge Ge Ta Ta Ge Ta Ta Ta Ta Ge Ge Ta Ta Ge Ta Ta Ge Ge Ta Ta Ge Ta Ta Ta Ta Ge Ge Ta Ta Ge Ta Ta Ge Ge Ta Ta Ge Ta Ta Ta Ta Ge Ge Ta Ta Ge Ta Ta Ge Ge Ta Ta Ge Ta Ta Ta Ta Ge Ge Ta Ta Ge Ta Ta Ge Ge Ta Ta Ge Ta Ta Ta Ta Ge Ge Ta Ta Ge Ta Ta Ge Ge Ta Ta Ge Ta Ta Ta Ta Ge Ge Ta Ta Ge Ta Ta", "substrate_atoms": 88, "positions_from_the_learned_potential_A": [[-8.73, 6.65, 7.44], [-6.54, 7.9, 6.63], [-6.54, 9.22, 8.96], [-8.72, 10.77, 9.1], [-8.72, 6.19, 11.26], [-6.54, 7.74, 11.21], [-6.54, 9.25, 13.41], [-8.72, 10.79, 13.41], [-8.72, 6.17, 15.59], [-6.54, 7.71, 15.59], [-6.54, 9.25, 17.77], [-8.72, 10.79, 17.77], [-8.72, 6.17, 19.95], [-6.54, 7.71, 19.95], [-6.54, 9.25, 22.13], [-8.72, 10.79, 22.13], [-8.69, 6.23, 24.27], [-6.51, 7.77, 24.38], [-6.54, 9.35, 26.56], [-8.79, 10.82, 26.63], [-7.32, 5.42, 28.75], [-6.4, 8.03, 28.91], [-4.37, 6.65, 7.44], [-2.18, 7.9, 6.63], [-2.18, 9.22, 8.96], [-8.72, 4.61, 9.1], [-4.36, 6.19, 11.26], [-2.18, 7.74, 11.21], [-2.18, 9.25, 13.41], [-8.72, 4.62, 13.41], [-4.36, 6.17, 15.59], [-2.18, 7.71, 15.59], [-6.54, 3.08, 17.77], [-8.72, 4.62, 17.77], [-4.36, 6.17, 19.95], [-2.18, 7.71, 19.95], [-6.54, 3.08, 22.13], [-8.72, 4.62, 22.13], [-4.35, 6.18, 24.32], [-2.15, 7.65, 24.2], [-6.54, 3.28, 26.11], [-8.72, 4.78, 26.51], [-4.66, 5.58, 29.13], [-2.32, 7.87, 28.19], [-0.01, 0.49, 7.44], [-10.9, 7.9, 6.63], [-10.9, 9.22, 8.96], [0.0, 4.61, 9.1], [-0.0, 0.02, 11.26], [-10.9, 7.74, 11.21], [2.18, 3.08, 13.41], [0.0, 4.62, 13.41], [-0.0, 0.0, 15.59], [-10.9, 7.71, 15.59], [2.18, 3.08, 17.77], [0.0, 4.62, 17.77], [4.36, 6.17, 19.95], [-10.9, 7.71, 19.95], [2.18, 3.08, 22.13], [0.0, 4.62, 22.13], [-8.75, 12.29, 24.36], [-10.92, 7.65, 24.23], [-10.84, 9.13, 26.41], [-0.03, 4.4, 26.36], [3.72, 5.56, 29.15], [-10.45, 7.22, 28.22], [-0.01, 6.65, 7.44], [-2.18, 1.73, 6.63], [-2.18, 3.06, 8.96], [-4.36, 4.61, 9.1], [-0.0, 6.19, 11.26], [-2.18, 1.57, 11.21], [-2.18, 3.08, 13.41], [-4.36, 4.62, 13.41], [-0.0, 6.17, 15.59], [-2.18, 1.54, 15.59], [-2.18, 3.08, 17.77], [-4.36, 4.62, 17.77], [0.0, 6.17, 19.95], [-2.18, 1.54, 19.95], [-2.18, 3.08, 22.13], [-4.36, 4.62, 22.13], [-0.0, 6.1, 24.29], [-2.22, 1.49, 24.34], [-2.29, 3.0, 26.54], [-4.35, 4.71, 26.55], [-0.28, 6.08, 28.35], [-2.31, 1.67, 28.98], [-2.1, 1.59, 43.77], [-3.56, 3.65, 43.77], [-0.2, 7.56, 42.63], [-2.55, 5.89, 42.63], [0.07, 4.68, 42.61], [-1.97, 3.23, 41.56], [2.11, 6.11, 41.56], [0.8, 3.65, 40.15], [-0.65, 5.7, 40.15], [-3.8, 1.93, 40.14], [-3.32, 5.36, 40.14], [2.12, 6.12, 38.69], [-1.98, 3.22, 38.69], [0.07, 4.67, 37.76], [-2.55, 5.9, 37.62], [-0.21, 7.56, 37.62], [-3.56, 3.65, 36.55], [-2.11, 1.59, 36.55], [1.25, 5.5, 35.49], [-1.09, 3.84, 35.5], [-1.38, 6.74, 35.39], [-3.43, 5.28, 34.43], [-3.69, 2.02, 34.41], [-0.63, 5.71, 33.05], [0.81, 3.65, 32.97], [2.03, 6.08, 32.98], [-1.84, 3.31, 32.98], [-3.67, 2.13, 31.53], [-3.47, 5.22, 31.55], [-1.37, 6.71, 30.68], [-1.06, 3.91, 30.52], [1.23, 5.5, 30.57], [-5.01, 5.7, 43.77], [-6.47, 7.76, 43.77], [-7.47, 5.5, 42.63], [-5.46, 10.0, 42.63], [-2.84, 8.79, 42.61], [-4.88, 7.34, 41.56], [-5.15, 4.06, 41.56], [-2.11, 7.76, 40.15], [-3.56, 9.81, 40.15], [-6.71, 6.04, 40.14], [-6.23, 9.47, 40.14], [-5.14, 4.07, 38.69], [-4.89, 7.33, 38.69], [-2.83, 8.78, 37.76], [-5.46, 10.01, 37.62], [-7.48, 5.5, 37.62], [-6.47, 7.76, 36.55], [-5.02, 5.7, 36.55], [-6.03, 3.45, 35.51], [-4.01, 7.96, 35.5], [-8.65, 4.67, 35.36], [-6.34, 9.39, 34.4], [-6.6, 6.11, 34.39], [-3.58, 9.81, 32.98], [-2.12, 7.75, 33.03], [-5.28, 3.98, 33.0], [-4.8, 7.42, 32.98], [-6.54, 6.11, 31.45], [-6.48, 9.35, 31.46], [-8.76, 4.59, 30.57], [-3.98, 7.92, 30.52], [-6.04, 3.43, 30.5], [-7.92, 9.81, 43.77], [3.71, 5.7, 43.77], [-10.38, 9.61, 42.63], [0.35, 1.78, 42.63], [-10.1, 6.73, 42.61], [-7.78, 11.45, 41.56], [-8.06, 8.17, 41.56], [-9.38, 5.71, 40.15], [-10.82, 7.75, 40.15], [-9.62, 10.15, 40.14], [-0.41, 1.25, 40.14], [-8.05, 8.18, 38.69], [-7.79, 11.44, 38.69], [-10.1, 6.73, 37.76], [0.36, 1.79, 37.62], [-10.39, 9.61, 37.62], [3.7, 5.7, 36.55], [-7.92, 9.81, 36.55], [-8.93, 7.55, 35.5], [-11.27, 5.91, 35.5], [1.54, 2.6, 35.35], [-0.52, 1.18, 34.4], [-9.51, 10.23, 34.4], [-10.84, 7.76, 32.91], [-9.38, 5.7, 32.98], [-8.18, 8.08, 33.0], [-7.68, 11.53, 33.0], [-9.43, 10.24, 31.48], [-0.55, 1.14, 31.39], [1.5, 2.71, 30.43], [-11.27, 5.92, 30.54], [-8.88, 7.56, 30.52]], "relaxed_positions_A": [[-8.73, 6.65, 7.44], [-6.54, 7.9, 6.63], [-6.54, 9.22, 8.96], [-8.72, 10.77, 9.1], [-8.72, 6.19, 11.26], [-6.54, 7.74, 11.21], [-6.54, 9.25, 13.41], [-8.72, 10.79, 13.41], [-8.72, 6.17, 15.59], [-6.54, 7.71, 15.59], [-6.54, 9.25, 17.77], [-8.72, 10.79, 17.77], [-8.72, 6.17, 19.95], [-6.54, 7.71, 19.95], [-6.54, 9.25, 22.13], [-8.72, 10.79, 22.13], [-8.69, 6.23, 24.28], [-6.51, 7.77, 24.38], [-6.55, 9.33, 26.6], [-8.8, 10.8, 26.65], [-7.27, 5.25, 28.75], [-6.41, 7.91, 28.94], [-4.37, 6.65, 7.44], [-2.18, 7.9, 6.63], [-2.18, 9.22, 8.96], [-8.72, 4.61, 9.1], [-4.36, 6.19, 11.26], [-2.18, 7.74, 11.21], [-2.18, 9.25, 13.41], [-8.72, 4.62, 13.41], [-4.36, 6.17, 15.59], [-2.18, 7.71, 15.59], [-6.54, 3.08, 17.77], [-8.72, 4.62, 17.77], [-4.36, 6.17, 19.95], [-2.18, 7.71, 19.95], [-6.54, 3.08, 22.13], [-8.72, 4.62, 22.13], [-4.35, 6.18, 24.32], [-2.15, 7.65, 24.19], [-6.56, 3.26, 26.1], [-8.73, 4.77, 26.51], [-4.61, 5.55, 29.16], [-2.28, 7.93, 28.21], [-0.01, 0.49, 7.44], [-10.9, 7.9, 6.63], [-10.9, 9.22, 8.96], [0.0, 4.61, 9.1], [-0.0, 0.02, 11.26], [-10.9, 7.74, 11.21], [2.18, 3.08, 13.41], [0.0, 4.62, 13.41], [0.0, 0.0, 15.59], [-10.9, 7.71, 15.59], [2.18, 3.08, 17.77], [0.0, 4.62, 17.77], [4.36, 6.17, 19.95], [-10.9, 7.71, 19.95], [2.18, 3.08, 22.13], [0.0, 4.62, 22.13], [-8.74, 12.27, 24.38], [-10.92, 7.66, 24.24], [-10.87, 9.15, 26.42], [-0.05, 4.42, 26.35], [3.8, 5.53, 29.19], [-10.5, 7.26, 28.26], [-0.01, 6.65, 7.44], [-2.18, 1.73, 6.63], [-2.18, 3.06, 8.96], [-4.36, 4.61, 9.1], [-0.0, 6.19, 11.26], [-2.18, 1.57, 11.21], [-2.18, 3.08, 13.41], [-4.36, 4.62, 13.41], [0.0, 6.17, 15.59], [-2.18, 1.54, 15.59], [-2.18, 3.08, 17.77], [-4.36, 4.62, 17.77], [0.0, 6.17, 19.95], [-2.18, 1.54, 19.95], [-2.18, 3.08, 22.13], [-4.36, 4.62, 22.13], [0.0, 6.1, 24.29], [-2.21, 1.49, 24.34], [-2.3, 2.98, 26.55], [-4.35, 4.7, 26.55], [-0.26, 6.07, 28.39], [-2.22, 1.63, 29.01], [-2.11, 1.61, 43.81], [-3.57, 3.66, 43.81], [-0.21, 7.57, 42.67], [-2.56, 5.91, 42.67], [0.06, 4.69, 42.65], [-1.98, 3.25, 41.6], [2.1, 6.13, 41.59], [0.79, 3.67, 40.19], [-0.66, 5.71, 40.19], [-3.81, 1.95, 40.18], [-3.33, 5.37, 40.18], [2.11, 6.14, 38.72], [-1.99, 3.24, 38.72], [0.06, 4.69, 37.79], [-2.56, 5.92, 37.66], [-0.22, 7.57, 37.66], [-3.57, 3.66, 36.59], [-2.12, 1.61, 36.59], [1.25, 5.52, 35.51], [-1.12, 3.86, 35.53], [-1.4, 6.76, 35.43], [-3.44, 5.29, 34.46], [-3.7, 2.05, 34.45], [-0.64, 5.72, 33.1], [0.82, 3.68, 33.02], [2.04, 6.09, 32.99], [-1.84, 3.31, 33.0], [-3.68, 2.15, 31.5], [-3.42, 5.25, 31.58], [-1.35, 6.73, 30.74], [-1.09, 3.95, 30.55], [1.25, 5.51, 30.59], [-5.02, 5.72, 43.81], [-6.47, 7.77, 43.81], [-7.48, 5.52, 42.67], [-5.47, 10.02, 42.67], [-2.84, 8.8, 42.65], [-4.88, 7.36, 41.6], [-5.16, 4.08, 41.59], [-2.12, 7.78, 40.19], [-3.57, 9.82, 40.19], [-6.72, 6.06, 40.18], [-6.23, 9.48, 40.18], [-5.15, 4.09, 38.72], [-4.9, 7.35, 38.72], [-2.84, 8.8, 37.79], [-5.47, 10.03, 37.66], [-7.49, 5.52, 37.66], [-6.48, 7.77, 36.59], [-5.02, 5.72, 36.59], [-6.02, 3.47, 35.54], [-4.04, 7.98, 35.52], [-8.66, 4.69, 35.4], [-6.36, 9.41, 34.43], [-6.6, 6.14, 34.42], [-3.6, 9.82, 33.0], [-2.12, 7.77, 33.06], [-5.3, 4.01, 33.0], [-4.8, 7.42, 32.98], [-6.59, 6.14, 31.49], [-6.48, 9.37, 31.43], [-8.77, 4.62, 30.62], [-3.99, 7.92, 30.54], [-6.03, 3.4, 30.51], [-7.93, 9.83, 43.81], [3.7, 5.72, 43.81], [-10.38, 9.63, 42.67], [0.34, 1.8, 42.67], [-10.11, 6.75, 42.65], [-7.79, 11.47, 41.6], [-8.07, 8.19, 41.59], [-9.39, 5.72, 40.19], [-10.83, 7.77, 40.19], [-9.63, 10.17, 40.18], [-0.42, 1.26, 40.18], [-8.06, 8.2, 38.72], [-7.8, 11.46, 38.72], [-10.11, 6.74, 37.79], [0.35, 1.81, 37.66], [-10.4, 9.63, 37.66], [3.69, 5.72, 36.59], [-7.93, 9.83, 36.59], [-8.92, 7.56, 35.52], [-11.29, 5.92, 35.53], [1.53, 2.62, 35.39], [-0.53, 1.2, 34.44], [-9.51, 10.25, 34.45], [-10.83, 7.78, 32.96], [-9.38, 5.72, 33.01], [-8.17, 8.1, 33.0], [-7.7, 11.56, 33.02], [-9.44, 10.24, 31.53], [-0.54, 1.16, 31.41], [1.49, 2.74, 30.49], [-11.26, 5.95, 30.59], [-8.87, 7.62, 30.51]], "largest_force_eV_per_A": 0.067}, "notes_on_the_results": {"warnings": ["The joined cell has rearranged, moving an atom of Al in AlSb by 1.7 Å, and another search could end elsewhere.", "The crystals have begun to react or mix, and the values include that. These atoms have lost at least half of their shortest bonds to their own crystal, and are bonded to the other: 1 Sb of AlSb (from Al to Ta)."]}, "run_times": ["structure search with the learned potential PET-MAD and D3 (184 atoms): 330 s on 16 vCPUs (Intel Xeon).", "r²SCAN+rVV10 potentials and edges of a bulk crystal in our DFT code (2 atoms): 8 s on 16 vCPUs (AMD EPYC).", "HSE06 band edges of a bulk crystal in our DFT code (2 atoms): 15 s on 16 vCPUs (AMD EPYC).", "r²SCAN+rVV10 relaxation of a slab in our DFT code, 7 runs (88 to 184 atoms): 55 to 986 s each on 16 vCPUs (AMD EPYC).", "r²SCAN+rVV10 single point of a slab in our DFT code, 7 runs (88 to 184 atoms): 62 to 526 s each on 16 vCPUs (AMD EPYC, Intel Xeon)."]}